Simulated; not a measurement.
{"property": "nucleation of a metal on a surface: a small cluster, flat against heaped", "metal": "Sb", "atoms": 6, "substrate": "bare monoclinic HfO₂(-111)", "series": ["Sb clusters on bare monoclinic HfO₂(-111), by the number of atoms", "Clusters of 6 atoms on bare monoclinic HfO₂(-111), by the metal", "Clusters of 6 Sb atoms, by the substrate"], "slab": "The slab was cut from the bulk crystal, with 3 trilayers, of which the lowest is held. Its back is bare and relaxed. Its cell has 108 atoms.", "method": "Plane-wave PAW DFT, with a dipole correction, a 2×2 k-mesh and 0.03 eV of Gaussian smearing, from which the energies are extrapolated to none. r²SCAN+rVV10 (cutoff 570 eV) chose the structures. PBEsol (510 eV) and rev-vdW-DF2 (510 eV) relaxed those again wherever they give a value, with no wider search. All are on r²SCAN+rVV10's lattice. HSE06+D3(BJ) (510 eV) gives single points on r²SCAN+rVV10's structures. In the DFT code each final energy had a search for lower electronic states with collinear spins, which doesn't try every magnetic order. There is no spin–orbit, zero-point or thermal term, and no vibrations were calculated. The free atom is in each method's lowest state, which needn't be the real atom's.", "search": "The learned potentials PET-MAD-S v1.6.0 and PET-OMat-S v1.0.0 (with D3) and a third one relaxed 530 random, grown and altered starts, and any that split or came within 4.3 Å of its periodic image was dropped. r²SCAN+rVV10 at 450 eV on a 1×1 k-mesh shifted off Γ began to relax 23 of their low structures, and went on with 6, of which 2 had the full settings. A potential also chose some of the relaxations' steps, but every structure here ends on DFT's own forces (at most 0.06 eV/Å, or 0.08 in the other relaxed methods). In PBEsol the lone adatom is a lower one, at another site or spin than the one that is printed, from a separate search for its diffusion in the same cell. The clusters had no such search, so that is left out of the agreement on the binding's sign.", "definitions": "A cluster is heaped if an atom sits on top of others, or stands over 1.2 Å above one and clearly further from the slab, so an upright one counts. Any other is called flat, and can be tilted, puckered or even three-dimensional. Either may be a saddle. One under which a bond of the slab has parted counts apart, as reacted. Reactions, alloying and defects weren't searched for. But for their difference, the energies are of the lower of flat and heaped, and a positive binding is a gain.", "known_errors": "This method missed our own marks against measurements. In r²SCAN+rVV10, dimers' binding on metals had a median error of 47% (0.09 eV; always guessing the measured median gives 34%), too strong in 6 of 14, with the right sign in 10 of 11 changes over 0.1 eV. Lone atoms' binding, nearly all on metals, had a median error of 26% (0.53 eV; always guessing the measured median gives 15%), too strong in 21 of 26, with the right sign in 48 of 62 changes over 0.1 eV. Whether the flat cluster of six is the lower gave the observed wetting in 50 of 59 pairs, and wrongly said 'wets' in 9 and 'does not wet' in 0, while guessing that metals alone are wetted gets 50. No nitride, silica or passivated face was among these. A search of twice the effort from another seed, on 25 random pairs of this sort, ended over 0.1 eV lower for 8 of 129 structures and as much higher for 1 (by at most 1.2 eV, or 11% of that one's binding against free atoms). It found 6 forms that the first hadn't, and missed 3. With a denser mesh (and a metal one layer thicker) or a wider sheet, the binding per atom of 12 clusters of four against free atoms moved by at most 0.09 eV (2%). Heaped less flat moved by at most 0.11 eV (10% of its mean size), but for one case whose new search missed the lowest heap, by 2.0 eV.", "doubts": ["Some of these results are doubtful; see the notes after them."], "note": "Its flat form's atoms differ in height by 0.8 Å, so that form isn't a level layer.", "energies_eV": {"heaped less flat, for the whole cluster (positive if flat is lower)": {"r²SCAN+rVV10": -0.94, "PBEsol": -1.07, "rev-vdW-DF2": -1.04, "HSE06+D3(BJ)": -0.86}, "binding per atom, against lone adatoms": {"r²SCAN+rVV10": 1.34, "PBEsol": 1.45, "rev-vdW-DF2": 1.42, "HSE06+D3(BJ)": 1.35}, "binding of the last atom, against a lone adatom": {"r²SCAN+rVV10": 2.09, "PBEsol": 2.11, "rev-vdW-DF2": 2.19}, "binding per atom, against free atoms": {"r²SCAN+rVV10": 2.56, "PBEsol": 2.79, "rev-vdW-DF2": 2.66, "HSE06+D3(BJ)": 2.74}, "binding against two clusters, of 4 and 2 atoms": {"r²SCAN+rVV10": 1.04, "PBEsol": 1.04, "rev-vdW-DF2": 0.96, "HSE06+D3(BJ)": 1.25}, "binding against two clusters, of 3 and 3 atoms": {"r²SCAN+rVV10": 0.8, "PBEsol": 1.14, "rev-vdW-DF2": 0.99}}, "agreement_on_the_sign": {"heaped less flat, for the whole cluster (positive if flat is lower)": "all 4 methods agree", "binding per atom, against lone adatoms": "all 3 methods agree"}, "structures_in_r²SCAN+rVV10": {"surface_cell_ang": [[11.87, 0.0], [-4.94, 11.03]], "flat": {"shape": "planar", "raised_atoms": 0, "distances_between_neighbours_ang": [2.77, 2.77, 2.78, 2.83, 2.87, 2.89, 3.53], "each_atom's_nearest_in_the_slab_ang": ["Hf 3.06, O 3.17", "O 2.09", "Hf 3.07, O 3.48, O 3.50", "O 3.38", "O 2.03", "O 2.19"], "heights_over_the_clean_slab's_highest_atom_but_H_ang": [1.58, 1.97, 1.9, 2.39, 2.0, 1.67], "largest_move_of_a_slab_atom_but_H_ang": 0.35, "bader_charge_e": 0.34, "atoms'_Hirshfeld_moments_muB": [0.0, 0.0, 0.0, 0.0, 0.0, 0.0], "moment_of_the_cell_muB": 0.0, "highest_filled_and_lowest_empty_level_on_the_mesh_from_the_vacuum_eV": [-4.6, -3.37], "binding_within_the_cluster_lifted_off_and_frozen_eV": 10.35, "binding_of_that_frozen_cluster_to_the_slab_eV": 4.1, "distance_to_its_periodic_image_ang": 4.5, "atoms_from_its_middle_ang": ["Sb 2.58 1.65 -0.34", "Sb 1.38 4.18 0.05", "Sb -0.25 1.95 -0.02", "Sb -1.83 -1.18 0.47", "Sb 0.39 -2.77 0.08", "Sb -2.27 -3.83 -0.25"], "nearest_slab_atoms_ang": ["O 0.60 -2.33 -1.89", "O 1.18 4.93 -1.89", "O -2.20 -3.42 -2.39", "Hf 2.20 0.77 -3.24", "Hf -0.97 2.02 -3.00", "O 4.21 0.23 -2.65", "Hf -1.58 -5.46 -3.10", "O -2.19 0.43 -2.48", "Hf -1.06 -1.33 -2.82"]}, "heaped": {"shape": "three-dimensional", "raised_atoms": 2, "distances_between_neighbours_ang": [2.81, 2.82, 2.83, 2.86, 2.88, 2.88, 2.9, 2.93, 3.41], "each_atom's_nearest_in_the_slab_ang": ["Hf 3.42", "O 3.45", "O 3.69", "Hf 3.04, O 3.38, O 3.42, O 3.44", "O 2.02", "O 5.12"], "heights_over_the_clean_slab's_highest_atom_but_H_ang": [2.2, 2.44, 2.8, 1.59, 1.99, 4.35], "largest_move_of_a_slab_atom_but_H_ang": 0.35, "bader_charge_e": 0.19, "atoms'_Hirshfeld_moments_muB": [0.0, 0.0, 0.0, 0.0, 0.0, 0.0], "moment_of_the_cell_muB": 0.0, "highest_filled_and_lowest_empty_level_on_the_mesh_from_the_vacuum_eV": [-5.02, -3.3], "binding_within_the_cluster_lifted_off_and_frozen_eV": 12.34, "binding_of_that_frozen_cluster_to_the_slab_eV": 3.05, "distance_to_its_periodic_image_ang": 7.3, "atoms_from_its_middle_ang": ["Sb 1.14 -2.00 -0.36", "Sb -1.69 -1.46 -0.12", "Sb 0.17 2.12 0.24", "Sb -2.19 1.18 -0.97", "Sb 2.43 0.52 -0.57", "Sb 0.14 -0.36 1.79"], "nearest_slab_atoms_ang": ["O 2.52 0.94 -2.54", "Hf -2.12 0.40 -3.91", "O -0.09 -0.05 -3.32"]}}, "states_in_HSE06+D3(BJ)": {"flat": {"moment_of_the_cell_muB": 0.0, "highest_filled_and_lowest_empty_level_on_the_mesh_from_the_vacuum_eV": [-4.81, -3.11]}, "heaped": {"moment_of_the_cell_muB": 0.0, "highest_filled_and_lowest_empty_level_on_the_mesh_from_the_vacuum_eV": [-5.23, -3.08]}, "clean slab": {"band_edges_from_the_vacuum_on_a_2x2_mesh_through_Gamma_eV": [-7.52, -1.91]}, "D3's_part_of_heaped_less_flat_which_can_jump_with_coordination_eV": 0.36}, "lone_adatom": {"binding_against_the_free_atom_eV": {"r²SCAN+rVV10": 1.22, "PBEsol": 1.34, "rev-vdW-DF2": 1.24, "HSE06+D3(BJ)": 1.38}, "in_r²SCAN+rVV10": {"each_atom's_nearest_in_the_slab_ang": ["O 2.10"], "heights_over_the_clean_slab's_highest_atom_but_H_ang": [1.32], "largest_move_of_a_slab_atom_but_H_ang": 0.4, "bader_charge_e": 0.13, "atoms'_Hirshfeld_moments_muB": [0.8], "moment_of_the_cell_muB": 1.0, "highest_filled_and_lowest_empty_level_on_the_mesh_from_the_vacuum_eV": [-4.77, -3.57]}}, "free_atom's_unpaired_electrons": {"r²SCAN+rVV10": 3.0, "PBEsol": 3.0, "rev-vdW-DF2": 3.0, "HSE06+D3(BJ)": 3.0}, "clean_slab_in_r²SCAN+rVV10": {"band_edges_from_the_vacuum_on_a_2x2_mesh_through_Gamma_eV": [-6.84, -2.35]}, "other_runs": "Those of the lone adatom, the clean slab and the other references are in this pair's record of two atoms, and each smaller cluster's in its own.", "notes_on_the_results": {"doubts": ["With 6 Sb a learned potential gave a lower structure that came too near its periodic image, such as an endless chain, so a larger cell may hold a lower and longer shape."]}, "run_times": ["relaxations with a learned potential, and not DFT, 5 runs (114 atoms): 1 to 32 s each on one shared H100.", "search for a cluster's structures on the learned potential PET-MAD-S v1.6.0 (114 atoms): 945 s on 8 vCPUs (Intel Xeon).", "search for a cluster's structures on the learned potential PET-OMat-S v1.0.0 (114 atoms): 455 s on 8 vCPUs (AMD EPYC).", "r²SCAN+rVV10 points of a first look at a cluster, in the DFT code, 10 runs (114 atoms): 157 to 718 s each on 8 vCPUs (AMD EPYC, Intel Xeon).", "r²SCAN+rVV10 points of a first look at a cluster (first steps chosen on PET-MAD-S v1.6.0, corrected to them), in the DFT code, 6 runs (114 atoms): 216 to 601 s each on 8 vCPUs (AMD EPYC, Intel Xeon).", "r²SCAN+rVV10 points of a first look at a cluster (first steps chosen on PET-OMat-S v1.0.0, corrected to them), in the DFT code, 7 runs (114 atoms): 174 to 893 s each on 8 vCPUs (AMD EPYC, Intel Xeon).", "r²SCAN+rVV10 points that relax a cluster (first steps chosen on PET-MAD-S v1.6.0, corrected to them), in the DFT code (114 atoms): 214 s on 8 vCPUs (Intel Xeon).", "r²SCAN+rVV10 points that relax a cluster (first steps chosen on PET-OMat-S v1.0.0, corrected to them), in the DFT code, 3 runs (114 atoms): 50 to 987 s each on 8 vCPUs (AMD EPYC, Intel Xeon).", "r²SCAN+rVV10 points that relax a cluster, in the DFT code, 2 runs (114 atoms): 44 to 130 s each on 8 vCPUs (AMD EPYC, Intel Xeon).", "r²SCAN+rVV10 points that relax a cluster, with the search for lower states (first steps chosen on PET-MAD-S v1.6.0, corrected to them), in the DFT code (114 atoms): 2,863 s on 16 vCPUs (Intel Xeon).", "r²SCAN+rVV10 points that relax a cluster, with the search for lower states (first steps chosen on PET-OMat-S v1.0.0, corrected to them), in the DFT code (114 atoms): 786 s on 16 vCPUs (AMD EPYC).", "PBEsol points that relax a cluster, with the search for lower states (first steps chosen on PET-MAD-S v1.6.0, corrected to them), in the DFT code (114 atoms): 457 s on 16 vCPUs (Intel Xeon).", "rev-vdW-DF2 points that relax a cluster, with the search for lower states (first steps chosen on PET-MAD-S v1.6.0, corrected to them), in the DFT code (114 atoms): 582 s on 16 vCPUs (AMD EPYC).", "HSE06+D3(BJ) single point, with no result as it ran out of memory, 2 runs: 1,930 to 5,067 s each on 32 vCPUs (AMD EPYC, Intel Xeon).", "HSE06+D3(BJ) single point of a cluster on its slab, with the search for lower states, in the DFT code, 2 runs (114 atoms): 3,947 to 4,436 s each on 60 vCPUs (Intel Xeon).", "r²SCAN+rVV10 single points of a cluster lifted off its slab, with the search for lower states, in the DFT code, 2 runs (6 atoms): 184 to 211 s each on 8 vCPUs (AMD EPYC, Intel Xeon).", "PBEsol points that relax a cluster, with the search for lower states (first steps chosen on PET-OMat-S v1.0.0, corrected to them), in the DFT code (114 atoms): 254 s on 16 vCPUs (Intel Xeon).", "rev-vdW-DF2 points that relax a cluster, with the search for lower states (first steps chosen on PET-OMat-S v1.0.0, corrected to them), in the DFT code (114 atoms): 194 s on 16 vCPUs (AMD EPYC)."]}